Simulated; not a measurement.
{"formula": "Ni6Sn2P", "space_group": "P-62m", "property": "orbital make-up of the electronic states", "method": {"name": "r²SCAN, with Löwdin's projections of the states", "program": "our DFT code", "known_error": "In our tests on 61 crystals, our DFT code and VASP agreed within 0.05 eV on a centre and 1 point on a share nine times in ten, but another choice of orbitals often changes a share by 10 to 60% of itself, and typically moves a centre by 0.1 eV, or by 0.3 for an early metal's d and 0.7 for a metal's p."}, "notes": ["Our DFT code projects the states on free atoms' orbitals, made orthogonal by Löwdin's method, and our own script averages over energy, so counts and shares are approximate.", "A shell's centre is the mean energy of the middle 80% of its filled states, over all its element's atoms, and its marks are the means around their 10% and 90% points. Its count includes its share of the bonds, so a formally empty shell has one too.", "Energies are from the Fermi level, and states are counted down to −12 eV, or −17 for Sn 5s, Sn 5p and P 3p. A shell may have gaps between its marks, so its centre is a mean and needn't be a level. Weight in a distant band can pull a mark far out, and the centre too.", "Densities of states are of both spins, and are converged to about 5%, except beside narrow peaks and in dips. Those at the Fermi level are averaged over about 0.1 eV, so beside a steep edge they take in its tail.", "The rest of the states lies in shells that aren't named, such as most elements' outer s, or in no orbital, as between the atoms. Most metals' empty p shells aren't projected on, so their neighbours' counts and shares take in part of that weight.", "These states are calculated without spin–orbit coupling, which would split Sn 5p."], "values": {"filled_shells": {"Ni 3d": {"electrons_per_atom": 8.9, "centre_eV": -2.37, "lower_mark_eV": -4.2, "upper_mark_eV": -1.2}, "Sn 5s": {"electrons_per_atom": 1.4, "centre_eV": -8.8, "lower_mark_eV": -10.8, "upper_mark_eV": -4.5}, "Sn 5p": {"electrons_per_atom": 3.1, "centre_eV": -4.31, "lower_mark_eV": -7.6, "upper_mark_eV": -1.6}, "P 3p": {"electrons_per_atom": 3.7, "centre_eV": -6.48, "lower_mark_eV": -8.1, "upper_mark_eV": -3.3}}, "states_at_the_fermi_level_per_eV_per_atom": 0.24, "mean_states_per_eV_per_atom_in_ranges_from_the_fermi_level": {"−1.5 to 0 eV": 0.8, "−0.3 to 0 eV": 0.18, "0 to 0.3 eV": 0.42, "0 to 1.5 eV": 0.48}, "shares_at_the_fermi_level_percent": {"Ni 3d": 65, "Sn 5p": 16, "P 3p": 7, "Sn 5s": 4, "the rest": 8}, "states_at_the_fermi_level_per_eV_per_atom_of_its_element": {"Ni 3d": 0.23, "Sn 5s": 0.04, "Sn 5p": 0.17, "P 3p": 0.16}}, "structure": {"cell": {"a": 6.438, "c": 3.278}, "sites": [["Ni", "3f", 0.2336, 0, 0], ["Ni", "3g", 0.6432, 0, 0.5], ["Sn", "2c", "1/3", "2/3", 0], ["P", "1b", 0, 0, 0.5]], "relaxed_in": "r²SCAN", "starting_structure": "a guess, made by putting other elements into another crystal's structure, and relaxing or resizing it with learned potentials"}, "ground_state": {"method": "r²SCAN", "program": "our DFT code", "energy_above_hull_meV_per_atom": 73, "magnetic_order": "none"}, "notes_on_the_results": {"notes": ["Within 1.5 eV of the Fermi level the density of states, per eV and atom and averaged over about 0.1 eV, is highest (2.43) at the lower end of that range. Within 1.5 eV of the Fermi level it is lowest (0.14) at −0.35 eV."]}, "run_times": {"this_property": ["Our DFT code, r²SCAN single point with density of states (9 atoms, 539 k-points, 2,880-point k-mesh for the density of states): 35 s on 16 vCPUs (Intel Xeon)."]}}